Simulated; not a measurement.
{"formula": "VNiRh2", "space_group": "R-3m", "property": "Bader charges", "method": {"name": "r²SCAN, with Bader's analysis of the density", "program": "our DFT code", "known_error": "In our tests on over 100 crystals, our DFT code's and VASP's mean charges of an element differed by 0.01 e in the median, and by about 0.3 e at most, in perchlorates, where our DFT code's match a calculation with all the electrons."}, "notes": ["A Bader charge is not an oxidation state: in a salt it's usually smaller, and in an alloy it also counts how the atoms share the space.", "Our own script averages the atoms' charges, and gives any maximum of the density on a bond between two like atoms of a non-metal or metalloid to those atoms.", "Electrons between the atoms, as in an electride, count as an atom's unless the density has a maximum there."], "caution": "The crystal's structure or ground state is in some doubt; see the notes after the results.", "structure": {"cell": {"a": 5.304, "c": 18.864}, "sites": [["V", "3a", 0, 0, 0], ["V", "6c", 0, 0, 0.2176], ["Ni", "9e", 0.5, 0, 0], ["Rh", "18h", 0.1657, 0.8343, 0.5586]], "relaxed_in": "r²SCAN", "starting_structure": "a guess, made by putting other elements into another crystal's structure, and relaxing or resizing it with learned potentials"}, "values": {"mean_charges_e": {"V": 1.26, "Ni": -0.16, "Rh": -0.55}, "mean_basin_volumes_Å3": {"V": 9.2, "Ni": 11.9, "Rh": 15.0}}, "ground_state": {"method": "r²SCAN", "program": "our DFT code", "energy_above_hull_meV_per_atom": 20, "magnetic_order": "ferrimagnetic", "kind_of_order_is_decided_in_this_method": false}, "notes_on_the_results": {"notes": ["The remaining notes are on the crystal's structure and ground state.", "The magnetic order is undecided, since the lowest states are too close to rank with confidence. DFT often gives a metal weak moments that the real one lacks, so this one's may not be real."]}, "run_times": {"this_property": ["Our DFT code, r²SCAN single point with Bader charges (12 atoms, 784 k-points, spin-polarised): 53 s on 16 vCPUs (AMD EPYC)."]}}